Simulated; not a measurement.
{"formula": "CaPt2Al3", "space_group": "P6/mmm", "property": "Bader charges", "method": {"name": "r²SCAN, with Bader's analysis of the density", "program": "our DFT code", "known_error": "In our tests on over 100 crystals, our DFT code's and VASP's mean charges of an element differed by 0.01 e in the median, and by about 0.3 e at most, in perchlorates, where our DFT code's match a calculation with all the electrons."}, "notes": ["A Bader charge is not an oxidation state: in a salt it's usually smaller, and in an alloy it also counts how the atoms share the space.", "Our own script averages the atoms' charges, and gives any maximum of the density on a bond between two like atoms of a non-metal or metalloid to those atoms.", "Electrons between the atoms, as in an electride, count as an atom's unless the density has a maximum there.", "The values leave out spin–orbit coupling."], "structure": {"cell": {"a": 9.417, "c": 4.175}, "sites": [["Ca", "1a", 0, 0, 0], ["Ca", "2d", "1/3", "2/3", 0.5], ["Pt", "6l", 0.1842, 0.3684, 0], ["Al", "3f", 0.5, 0, 0], ["Al", "6k", 0.3031, 0, 0.5]], "relaxed_in": "r²SCAN", "starting_structure": "a guess, made by putting other elements into another crystal's structure, and relaxing or resizing it with learned potentials"}, "values": {"mean_charges_e": {"Ca": 1.42, "Pt": -3.11, "Al": 1.6}, "mean_basin_volumes_Å3": {"Ca": 13.2, "Pt": 32.9, "Al": 9.3}}, "ground_state": {"method": "r²SCAN", "program": "our DFT code", "energy_above_hull_meV_per_atom": 23, "magnetic_order": "none"}, "run_times": {"this_property": ["Our DFT code, r²SCAN single point with Bader charges (18 atoms, 324 k-points): 1.7 min on 4 vCPUs (Intel Xeon)."]}}